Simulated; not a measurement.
{"property": "local vibrational modes of a defect", "host": "wurtzite BeO", "formula": "BeO", "defect": "B on a site of Be paired with a vacancy of O", "symbol": "B_Be–v_O", "charge": "+1", "space_group_of_the_host": "P6_3mc", "series": ["Local modes of B on a site of Be paired with another defect, in wurtzite BeO", "Local modes of B_Be–v_O in wurtzite BeO, by charge", "Local modes of B_Be–v_O(+1) across hosts"], "method": "Every value is calculated by DFT, and not measured, in the plane-wave PAW program VASP 6.6.1, and is in the meta-GGA r²SCAN unless it's under another method's name. The cell has 104 sites, on the lattice of r²SCAN in our DFT code, with one mean-value k-point, a cutoff of 500 eV and the PAW files B_GW, Be and O_GW_new. Its charge has a uniform background, and its forces no correction for that. Each run began with a rough one in PBEsol, from neutral atoms, whose mismatch in charge can set off a BRMIX warning there. The form and spin that it starts from were the lowest at this charge in HSE06, in a search of many sites, shapes and spins in our DFT code, on an earlier build, in which this charge is stable for some Fermi levels. That leaves out states whose carrier spreads into the host's bands. Such a search misses a lower form in about 4% of cases. r²SCAN relaxed that start, and moved the light atom (B#1) by ±0.02 Å along three axes. The other force constants began as the perfect supercell's in r²SCAN, with guessed springs for new bonds. Those that a local mode needs were then calculated, by further moves along it, until at least 95% of it lay along calculated moves. That analysis is by our own code. To compare methods, the screened hybrid HSE06 and the GGAs PBEsol and RPBE were each set to relax the defect in that cell, and to move one light atom there along its stiffest axis. All keep that one lattice. Each method's own would change its values. There is no dispersion term, spin–orbit coupling, temperature or zero-point expansion of the lattice.", "lab_check": "For modes of heavier atoms, r²SCAN passed a check against 45 measured lines in semiconductors, with none in an oxide. It found no mode for one. Its harmonic values of the rest were 2.0% off on average and 9% at worst, and its changes between defects in one host were 8% off, with the right sign in 269 of the 270 that were over 3%. HSE06 was about 2% off, and PBEsol and RPBE 3 to 4% too low. Over both H and heavier atoms, 45 isotope shifts were 4.6% off. Most of the measured lines were read in abstracts, reviews and tables, and no mode in a gap of the host's bands was among them.", "known_error": "In 95 defects in oxides, nitrides and other crystals with wide gaps, a cell of about twice this size changed local modes by 0.5% on average and 2.6% at most, but for one that relaxed otherwise. A 2×2×2 k-mesh changed those of about 120 defects by 0.2% on average and 3% at most. Harder PAW files at 950 eV changed 115 defects' modes by 0.5% on average and 7% at most. Moving every atom changed three defects' by at most 0.2%. A mode near a band's edge can count as local in one cell and not in another, and one can be missed if it's weakly localised, above all in a gap, or if it lies mostly on a displaced neighbour. Under 1,000 cm⁻¹ HSE06's values, which come from its forces, are now and then rough. ", "definitions": "A local mode here lies outside the perfect crystal's phonon bands (over 1% above their top, or in a gap and 2.5% clear of them), and has at least 30% of its kinetic energy on the light atoms and their neighbours. The defect's other atoms may have modes of their own, which are given apart, and only where they were calculated and lie over 2% above the bands. The point group is that of the atoms within about 3 Å of the defect, to 0.05 Å. Modes that it makes degenerate are given as one, at their mean, since the cell's shape and its k-points can split them, and can lower the point group too. Wavenumbers are harmonic unless they're called anharmonic, and are for each element's commonest isotope. Whether a mode shows in infrared absorption or Raman scattering isn't calculated. A light atom's force constants and own wavenumbers are with every other atom held, along its three principal axes, and aren't lines of a spectrum. Its quartiles are those of the wavenumbers among which its kinetic energy along that axis is shared once all atoms move. Inside the host's bands these are rough, since they rest mostly on the perfect crystal's force constants, and are no sharp lines. A small v is a vacancy.", "structure_in_r²SCAN": {"shape": "One B lies on a 4-fold site of Be, with 3 O at 1.53 Å. A 4-fold site of O is empty, 1.57 Å from the B.", "point_group": "C3v", "atoms_Å": {"B#1": "0.000 0.000 0.000", "O#2": "1.233 0.713 -0.565", "O#3": "0.001 -1.423 -0.566", "O#4": "-1.233 0.712 -0.566"}, "largest_force_left_eV/Å": 0.003}, "electrons_in_r²SCAN": {"net_spin_μB": 0, "least_gap_within_one_spin_at_the_k_point_eV": 5.19, "energies_of_other_net_spins_above_it_unrelaxed_eV": {"2 μB": 3.78}}, "top_of_the_host's_phonon_bands_in_r²SCAN": "1090 cm⁻¹, from the force constants of a perfect cell of 224 sites. Those lack the long-range field of the longest longitudinal optical waves, which may lie higher, or in a gap. Without that field a gap among the optical bands can also close, and a mode in it then isn't listed.", "local_modes": "In r²SCAN none was found about B#1, whose motion is shared among the host's own modes, or only weakly localised.", "light_atoms_in_r²SCAN": [{"atom": "B#1", "neighbours_Å": {"O#3": 1.532, "O#2": 1.532, "O#4": 1.532}, "principal_axes": [{"axis": "-0.37 -0.93 0.00", "force_constant_eV/Å²": 21.1, "own_wavenumber_cm⁻¹": 722, "quartiles_cm⁻¹": [520, 710, 890]}, {"axis": "-0.93 0.37 0.00", "force_constant_eV/Å²": 21.0, "own_wavenumber_cm⁻¹": 720, "quartiles_cm⁻¹": [530, 710, 880]}, {"axis": "0.01 0.00 1.00", "force_constant_eV/Å²": 17.0, "own_wavenumber_cm⁻¹": 649, "quartiles_cm⁻¹": [430, 600, 810]}]}], "own_wavenumber_of_B#1_along_its_stiffest_axis": {"by_method_cm⁻¹": {"r²SCAN": 722, "HSE06": 756, "PBEsol": 745, "RPBE": 733}, "methods'_range_as_%_of_their_mean": 4.6}, "bonds_by_method_Å": {"mean from B#1 to O#3, O#2 and O#4": {"r²SCAN": 1.532, "HSE06": 1.522, "PBEsol": 1.524, "RPBE": 1.531}}, "host_crystal": {"primitive_cell_Å": ["2.6907 0.0000 0.0000", "-1.3454 2.3303 0.0000", "0.0000 0.0000 4.3706"], "supercell_matrices": {"104 sites": [[-1, -4, 0], [-3, 1, 0], [-1, -2, -2]]}}, "run_times": ["r²SCAN relaxation, force constants and local modes, in VASP, in the small cell (103 atoms): 582 s on 16 vCPUs (AMD EPYC).", "HSE06 relaxation and displacements, in VASP, in the small cell (103 atoms): 1,222 s on 16 vCPUs (Intel Xeon).", "PBEsol relaxation and displacements, in VASP, in the small cell (103 atoms): 202 s on 16 vCPUs (AMD EPYC).", "RPBE relaxation and displacements, in VASP, in the small cell (103 atoms): 158 s on 16 vCPUs (Intel Xeon).", "r²SCAN single point at another spin, in VASP, in the small cell (103 atoms): 119 s on 16 vCPUs (AMD EPYC)."]}